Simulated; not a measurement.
{"material": "I4₁/a BaMoO₄(001) on P6₃/mmc MoSe₂(0001)", "family": "junctions of semiconductors and insulators", "design": {"substrate": "MoSe2", "film": "BaMoO4", "fit": 1}, "method": "One abrupt interface between two stoichiometric slabs in vacuum, at 0 K, with the film strained to the substrate. Indices are on the axes of each space group's standard setting. Each crystal was relaxed beforehand in r²SCAN+rVV10 in VASP. The learned potential PET-MAD ranked its faces and endings, and with D3 chose the arrangement, and but for magnetic metals and some other magnets set the film's thinning and inner displacements and each slab's far face, which DFT holds as they are. r²SCAN+rVV10 in our DFT code (PAW, 480 eV, dipole correction) relaxed up to 6 Å on each side of the interface, and the same atoms of each slab alone, for up to three pairs of endings. The values are those of the pair with the highest work of separation less the cost of its two cuts, which is the potential's less what the bare slabs gain in DFT. Band edges are those of the unstrained bulk crystals in HSE06, plus any spin–orbit shift from r²SCAN in VASP, lined up by the atoms' potentials in each slab's middle, and followed to the interface along any field there.", "check_against_measurements": {"summary": "The valence offsets were compared with published measurements on 103 pairs, whatever face was measured, and the conduction offsets on 40, many of them derived from measured gaps. They were 0.91 and 0.93 eV off (root mean square). Half of the valence offsets were within 0.38 eV, but 19 missed by over 1 eV, and the worst by 3.9 eV. Sorted afterwards, those with a face that is said to be made neutral by a partly filled plane, or with a warning of a field, did no better than predicting no change, and those with a gap of over 6 eV were about 1.2 eV off. The work and the dipole are unchecked. About a fifth of the library was added after this comparison: most of its magnets, ordered alloys and semimetals, every crystal of over 24 atoms, and those with Pr, Nd or a noble gas.", "properties": {"valence offset": {"bar": "missed, with a mean error in a change of 0.92 eV, against a bar of 0.35 and 1.76 for predicting no change", "least_change_taken_as_resolved": "0.95 eV"}, "conduction offset": {"bar": "missed, with a mean error in a change of 0.70 eV, against a bar of 0.35 and 1.42 for predicting no change", "least_change_taken_as_resolved": "0.95 eV"}}}, "known_limit": "Our DFT code often warns that a k-mesh, which is shifted off Γ, lacks the crystal's symmetry. For 107 bulk crystals with that warning, the HSE06 gaps were within 0.1 eV of VASP's. Its effect on the slabs is untested.", "warnings": ["Nothing tests how far the two crystals would react in time, or whether this interface could be grown. Other faces, endings or oxygen contents can give very different values."], "substrate": {"formula": "MoSe2", "space_group": "P6_3/mmc", "lattice_lengths_A": [3.31, 3.31, 13.126], "face": "(0001)", "cells_in_the_ending": 1, "outer_planes_before_relaxing": "Se, Mo at 1.7 Å", "on_the_relaxed_bare_face": "each element's outermost atom lies at a depth of 0.0 Å for Se and 1.7 Å for Mo", "hse06_gap_eV": 1.4, "r2scan_rvv10_gap_without_spin_orbit_coupling_eV": 1.0, "spin_orbit_coupling_included": true, "bare_ionisation_energy_eV": 5.4, "bare_electron_affinity_eV": 4.0}, "film": {"formula": "BaMoO4", "space_group": "I4_1/a", "lattice_lengths_A": [5.588, 5.588, 12.626], "face": "(001)", "cells_in_the_ending": 1, "outer_planes_before_relaxing": "O₂, BaMo at 1.0 Å, O₂ at 2.0 Å", "on_the_relaxed_bare_face": "each element's outermost atom lies at a depth of 0.0 Å for O, 0.9 Å for Ba and 1.0 Å for Mo", "note": "The lattice lengths are the unstrained crystal's, and the bare levels the strained film's.", "hse06_gap_eV": 5.52, "r2scan_rvv10_gap_without_spin_orbit_coupling_eV": 4.45, "spin_orbit_coupling_included": true, "bare_ionisation_energy_eV": 8.01, "bare_electron_affinity_eV": 2.49}, "fit": "3 cells of BaMoO₄(001) on 10 of MoSe₂(0001), with [100] along [1-100], in 94.9 Å² and 228 atoms; the film is strained by +2.6% and −1.3% in the plane and −0.6% along its normal", "values": {"valence_offset_eV": -2.66, "conduction_offset_eV": 1.47, "work_of_separation_J_per_m2": 0.3, "shortest_distance_across_A": 3.09, "interface_dipole_eV": -0.04, "alignment": "straddling (type I), with the lower conduction edge in MoSe₂ and the higher valence edge in MoSe₂"}, "standard_errors": {}, "definitions": {"valence_offset_eV": "The film's valence edge less the substrate's.", "conduction_offset_eV": "The film's conduction edge less the substrate's.", "work_of_separation_J_per_m2": "The energy to part the interface into two relaxed slabs, with the film still strained.", "shortest_distance_across_A": "The shortest distance between an atom of the substrate and one of the film.", "interface_dipole_eV": "How far joining raises the film's levels against the substrate's, from where a common vacuum level puts them."}, "search": ["the learned potential PET-MAD, with D3's dispersion, relaxed 32 placings, and has a work of separation of 0.38 J/m² for this one", "MoSe₂ ends, before relaxing and in one cell of its face, in Se, Mo at 1.7 Å", "BaMoO₄ ends, before relaxing and in one cell of its face, in O₂, BaMo at 1.0 Å, O₂ at 2.0 Å"], "other_endings": [], "bonding": "shortest distance across 3.09 Å (O–Se, the film's atom first); contacts within 1.17 times their covalent radii and 0.7 Å of both atoms' shortest: Ba–Se 2.1 per nm² at 3.72–3.77 Å", "structure": {"cell_A": [[0.0, 5.733, 0.0], [-16.55, 0.0, 0.0], [0.0, 0.0, 57.6]], "symbols": "Se Mo Se Se Mo Se Se Mo Se Se Mo Se Se Mo Se Se Mo Se Se Mo Se Se Mo Se Se Mo Se Se Mo Se Se Mo Se Se Mo Se Se Mo Se Se Mo Se Se Mo Se Se Mo Se Se Mo Se Se Mo Se Se Mo Se Se Mo Se Se Mo Se Se Mo Se Se Mo Se Se Mo Se Se Mo Se Se Mo Se Se Mo Se Se Mo Se Se Mo Se Se Mo Se Se Mo Se Se Mo Se Se Mo Se Se Mo Se Se Mo Se Se Mo Se Se Mo Se Se Mo Se Se Mo Se Se Mo Se O O Ba Mo O O O O Ba Mo O O O O Ba Mo O O O O Ba Mo O O O O Ba Mo O O O O Ba Mo O O O O Ba Mo O O O O Ba Mo O O O O Ba Mo O O O O Ba Mo O O O O Ba Mo O O O O Ba Mo O O O O Ba Mo O O O O Ba Mo O O O O Ba Mo O O O O Ba Mo O O O O Ba Mo O O O O Ba Mo O O", "substrate_atoms": 120, "positions_from_the_learned_potential_A": [[-11.58, 0.96, 7.13], [-13.24, 1.91, 8.79], [-11.58, 0.95, 10.43], [-13.24, 1.91, 13.72], [-11.58, 0.96, 15.38], [-13.24, 1.91, 17.04], [-11.58, 0.96, 20.28], [-13.24, 1.91, 21.94], [-11.58, 0.96, 23.6], [-13.27, 1.89, 26.89], [-11.61, 0.92, 28.55], [-13.27, 1.89, 30.2], [-13.24, 3.82, 7.13], [-14.89, 4.78, 8.79], [-13.24, 3.82, 10.43], [-14.89, 4.78, 13.72], [-13.24, 3.82, 15.38], [-14.89, 4.78, 17.04], [-13.24, 3.82, 20.28], [-14.89, 4.78, 21.94], [-13.24, 3.82, 23.6], [-14.92, 4.76, 26.88], [-13.27, 3.8, 28.54], [-14.93, 4.75, 30.17], [-8.27, 0.96, 7.13], [-9.93, 1.91, 8.79], [-8.27, 0.95, 10.43], [-9.93, 1.91, 13.72], [-8.27, 0.96, 15.38], [-9.93, 1.91, 17.04], [-8.27, 0.96, 20.28], [-9.93, 1.91, 21.94], [-8.27, 0.96, 23.6], [-9.96, 1.88, 26.89], [-8.31, 0.92, 28.54], [-9.96, 1.87, 30.2], [-9.93, 3.82, 7.13], [-11.58, 4.78, 8.79], [-9.93, 3.82, 10.43], [-11.58, 4.78, 13.72], [-9.93, 3.82, 15.38], [-11.58, 4.78, 17.04], [-9.93, 3.82, 20.28], [-11.58, 4.78, 21.94], [-9.93, 3.82, 23.6], [-11.61, 4.75, 26.89], [-9.96, 3.79, 28.54], [-11.61, 4.75, 30.2], [-4.96, 0.96, 7.13], [-6.62, 1.91, 8.79], [-4.96, 0.95, 10.43], [-6.62, 1.91, 13.72], [-4.96, 0.96, 15.38], [-6.62, 1.91, 17.04], [-4.96, 0.96, 20.28], [-6.62, 1.91, 21.94], [-4.96, 0.96, 23.6], [-6.65, 1.88, 26.89], [-4.98, 0.93, 28.54], [-6.65, 1.88, 30.19], [-6.62, 3.82, 7.13], [-8.27, 4.78, 8.79], [-6.62, 3.82, 10.43], [-8.27, 4.78, 13.72], [-6.62, 3.82, 15.38], [-8.27, 4.78, 17.04], [-6.62, 3.82, 20.28], [-8.27, 4.78, 21.94], [-6.62, 3.82, 23.6], [-8.31, 4.75, 26.89], [-6.64, 3.8, 28.54], [-8.31, 4.74, 30.18], [-1.65, 0.96, 7.13], [-3.31, 1.91, 8.79], [-1.65, 0.95, 10.43], [-3.31, 1.91, 13.72], [-1.66, 0.96, 15.38], [-3.31, 1.91, 17.04], [-1.66, 0.96, 20.28], [-3.31, 1.91, 21.94], [-1.66, 0.96, 23.6], [-3.34, 1.89, 26.88], [-1.69, 0.93, 28.53], [-3.33, 1.89, 30.19], [-3.31, 3.82, 7.13], [-4.96, 4.78, 8.79], [-3.31, 3.82, 10.43], [-4.96, 4.78, 13.72], [-3.31, 3.82, 15.38], [-4.96, 4.78, 17.04], [-3.31, 3.82, 20.28], [-4.96, 4.78, 21.94], [-3.31, 3.82, 23.6], [-4.99, 4.76, 26.88], [-3.34, 3.8, 28.54], [-4.99, 4.76, 30.19], [-14.89, 0.96, 7.13], [-16.55, 1.91, 8.79], [-14.89, 0.95, 10.43], [0.0, 1.91, 13.72], [-14.89, 0.96, 15.38], [0.0, 1.91, 17.04], [-14.89, 0.96, 20.28], [0.0, 1.91, 21.94], [-14.89, 0.96, 23.6], [-0.03, 1.88, 26.88], [-14.92, 0.93, 28.54], [-0.03, 1.88, 30.18], [-16.55, 3.82, 7.13], [-1.65, 4.78, 8.79], [-16.55, 3.82, 10.43], [-1.66, 4.78, 13.72], [0.0, 3.82, 15.38], [-1.66, 4.78, 17.04], [0.0, 3.82, 20.28], [-1.66, 4.78, 21.94], [0.0, 3.82, 23.6], [-1.69, 4.75, 26.88], [-0.03, 3.8, 28.53], [-1.68, 4.75, 30.18], [-8.32, 2.94, 50.47], [-9.87, 0.48, 50.47], [-11.85, 4.57, 49.52], [-9.09, 1.71, 49.48], [-7.79, 0.91, 48.55], [-10.38, 2.5, 48.53], [-10.38, 5.28, 47.36], [-7.81, 3.86, 47.36], [-11.85, 1.7, 46.41], [-9.09, 4.57, 46.36], [-9.8, 3.26, 45.39], [-8.38, 0.15, 45.39], [-11.14, 0.14, 44.28], [-7.04, 3.26, 44.28], [-9.09, 1.7, 43.26], [-11.85, 4.57, 43.31], [-10.58, 3.89, 42.28], [-7.61, 5.25, 42.29], [-7.61, 2.38, 41.11], [-10.58, 1.02, 41.11], [-9.09, 4.57, 40.14], [-11.85, 1.7, 40.09], [-7.05, 0.4, 39.11], [-11.14, 3.01, 39.12], [-8.38, 3.01, 38.01], [-9.8, 0.39, 38.01], [-11.86, 4.57, 37.02], [-9.09, 1.7, 37.04], [-7.8, 1.0, 36.04], [-10.36, 2.43, 36.03], [-10.38, 5.4, 34.96], [-7.76, 3.83, 34.81], [-11.81, 1.71, 33.85], [-9.1, 4.66, 33.96], [-9.9, 3.48, 32.93], [-8.42, 0.24, 33.01], [-2.81, 2.94, 50.47], [-4.35, 0.48, 50.47], [-6.33, 4.57, 49.52], [-3.57, 1.71, 49.48], [-2.27, 0.91, 48.55], [-4.87, 2.5, 48.53], [-4.86, 5.28, 47.36], [-2.29, 3.86, 47.36], [-6.33, 1.7, 46.41], [-3.58, 4.57, 46.36], [-4.29, 3.26, 45.39], [-2.86, 0.15, 45.39], [-5.62, 0.14, 44.28], [-1.52, 3.26, 44.28], [-3.58, 1.7, 43.26], [-6.33, 4.57, 43.31], [-5.06, 3.89, 42.28], [-2.09, 5.25, 42.29], [-2.09, 2.38, 41.11], [-5.06, 1.02, 41.11], [-3.57, 4.57, 40.14], [-6.33, 1.7, 40.09], [-1.53, 0.4, 39.11], [-5.62, 3.01, 39.12], [-2.86, 3.01, 38.01], [-4.28, 0.39, 38.01], [-6.34, 4.57, 37.01], [-3.57, 1.7, 37.04], [-2.29, 1.0, 36.03], [-4.84, 2.42, 36.03], [-4.87, 5.35, 34.9], [-2.24, 3.81, 34.84], [-6.31, 1.71, 33.88], [-3.58, 4.59, 33.94], [-4.33, 3.34, 32.95], [-2.88, 0.12, 32.94], [-13.84, 2.94, 50.47], [-15.39, 0.48, 50.47], [-0.81, 4.57, 49.52], [-14.61, 1.71, 49.48], [-13.31, 0.91, 48.55], [-15.9, 2.5, 48.53], [-15.89, 5.28, 47.36], [-13.32, 3.86, 47.36], [-0.82, 1.7, 46.41], [-14.61, 4.57, 46.36], [-15.32, 3.26, 45.39], [-13.9, 0.15, 45.39], [-0.1, 0.14, 44.28], [-12.56, 3.26, 44.28], [-14.61, 1.7, 43.26], [-0.82, 4.57, 43.31], [-16.1, 3.89, 42.28], [-13.12, 5.25, 42.29], [-13.13, 2.38, 41.11], [-16.1, 1.02, 41.11], [-14.61, 4.57, 40.14], [-0.82, 1.7, 40.09], [-12.56, 0.4, 39.11], [-0.1, 3.01, 39.12], [-13.89, 3.01, 38.01], [-15.32, 0.39, 38.01], [-0.81, 4.57, 37.0], [-14.6, 1.7, 37.03], [-13.32, 0.99, 36.03], [-15.89, 2.41, 36.03], [-15.88, 5.36, 34.85], [-13.29, 3.75, 34.88], [-0.82, 1.69, 33.87], [-14.58, 4.55, 33.94], [-15.34, 3.31, 32.95], [-13.79, 0.03, 32.94]], "relaxed_positions_A": [[-11.58, 0.96, 7.13], [-13.24, 1.91, 8.79], [-11.58, 0.95, 10.43], [-13.24, 1.91, 13.72], [-11.58, 0.96, 15.38], [-13.24, 1.91, 17.04], [-11.58, 0.96, 20.28], [-13.24, 1.91, 21.94], [-11.58, 0.96, 23.6], [-13.26, 1.88, 26.86], [-11.61, 0.92, 28.51], [-13.26, 1.88, 30.17], [-13.24, 3.82, 7.13], [-14.89, 4.78, 8.79], [-13.24, 3.82, 10.43], [-14.89, 4.78, 13.72], [-13.24, 3.82, 15.38], [-14.89, 4.78, 17.04], [-13.24, 3.82, 20.28], [-14.89, 4.78, 21.94], [-13.24, 3.82, 23.6], [-14.91, 4.75, 26.85], [-13.26, 3.79, 28.51], [-14.92, 4.75, 30.15], [-8.27, 0.96, 7.13], [-9.93, 1.91, 8.79], [-8.27, 0.95, 10.43], [-9.93, 1.91, 13.72], [-8.27, 0.96, 15.38], [-9.93, 1.91, 17.04], [-8.27, 0.96, 20.28], [-9.93, 1.91, 21.94], [-8.27, 0.96, 23.6], [-9.95, 1.87, 26.86], [-8.3, 0.91, 28.51], [-9.95, 1.87, 30.17], [-9.93, 3.82, 7.13], [-11.58, 4.78, 8.79], [-9.93, 3.82, 10.43], [-11.58, 4.78, 13.72], [-9.93, 3.82, 15.38], [-11.58, 4.78, 17.04], [-9.93, 3.82, 20.28], [-11.58, 4.78, 21.94], [-9.93, 3.82, 23.6], [-11.6, 4.74, 26.85], [-9.95, 3.78, 28.51], [-11.6, 4.74, 30.17], [-4.96, 0.96, 7.13], [-6.62, 1.91, 8.79], [-4.96, 0.95, 10.43], [-6.62, 1.91, 13.72], [-4.96, 0.96, 15.38], [-6.62, 1.91, 17.04], [-4.96, 0.96, 20.28], [-6.62, 1.91, 21.94], [-4.96, 0.96, 23.6], [-6.64, 1.88, 26.86], [-4.98, 0.92, 28.51], [-6.64, 1.88, 30.16], [-6.62, 3.82, 7.13], [-8.27, 4.78, 8.79], [-6.62, 3.82, 10.43], [-8.27, 4.78, 13.72], [-6.62, 3.82, 15.38], [-8.27, 4.78, 17.04], [-6.62, 3.82, 20.28], [-8.27, 4.78, 21.94], [-6.62, 3.82, 23.6], [-8.3, 4.74, 26.85], [-6.64, 3.79, 28.51], [-8.3, 4.73, 30.16], [-1.65, 0.96, 7.13], [-3.31, 1.91, 8.79], [-1.65, 0.95, 10.43], [-3.31, 1.91, 13.72], [-1.66, 0.96, 15.38], [-3.31, 1.91, 17.04], [-1.66, 0.96, 20.28], [-3.31, 1.91, 21.94], [-1.66, 0.96, 23.6], [-3.33, 1.88, 26.85], [-1.68, 0.92, 28.51], [-3.33, 1.88, 30.16], [-3.31, 3.82, 7.13], [-4.96, 4.78, 8.79], [-3.31, 3.82, 10.43], [-4.96, 4.78, 13.72], [-3.31, 3.82, 15.38], [-4.96, 4.78, 17.04], [-3.31, 3.82, 20.28], [-4.96, 4.78, 21.94], [-3.31, 3.82, 23.6], [-4.98, 4.75, 26.85], [-3.33, 3.79, 28.51], [-4.99, 4.75, 30.16], [-14.89, 0.96, 7.13], [-16.55, 1.91, 8.79], [-14.89, 0.95, 10.43], [0.0, 1.91, 13.72], [-14.89, 0.96, 15.38], [0.0, 1.91, 17.04], [-14.89, 0.96, 20.28], [0.0, 1.91, 21.94], [-14.89, 0.96, 23.6], [-0.02, 1.87, 26.85], [-14.91, 0.92, 28.51], [-0.03, 1.88, 30.16], [-16.55, 3.82, 7.13], [-1.65, 4.78, 8.79], [-16.55, 3.82, 10.43], [-1.66, 4.78, 13.72], [0.0, 3.82, 15.38], [-1.66, 4.78, 17.04], [0.0, 3.82, 20.28], [-1.66, 4.78, 21.94], [0.0, 3.82, 23.6], [-1.68, 4.74, 26.85], [-0.02, 3.79, 28.5], [-1.67, 4.74, 30.16], [-8.32, 2.96, 50.45], [-9.87, 0.5, 50.45], [-11.85, 4.59, 49.5], [-9.09, 1.73, 49.47], [-7.79, 0.93, 48.53], [-10.38, 2.52, 48.51], [-10.38, 5.3, 47.34], [-7.81, 3.88, 47.34], [-11.85, 1.72, 46.39], [-9.09, 4.59, 46.34], [-9.8, 3.28, 45.37], [-8.38, 0.16, 45.37], [-11.14, 0.16, 44.26], [-7.04, 3.28, 44.26], [-9.09, 1.72, 43.24], [-11.85, 4.59, 43.29], [-10.58, 3.91, 42.26], [-7.61, 5.27, 42.27], [-7.61, 2.4, 41.09], [-10.58, 1.04, 41.09], [-9.09, 4.59, 40.12], [-11.85, 1.72, 40.07], [-7.04, 0.42, 39.09], [-11.14, 3.03, 39.1], [-8.38, 3.03, 37.99], [-9.8, 0.41, 37.99], [-11.85, 4.59, 37.01], [-9.09, 1.72, 37.01], [-7.8, 1.02, 36.02], [-10.35, 2.45, 36.01], [-10.39, 5.42, 34.95], [-7.77, 3.83, 34.84], [-11.82, 1.73, 33.84], [-9.1, 4.66, 33.97], [-9.89, 3.48, 32.94], [-8.4, 0.22, 33.0], [-2.81, 2.96, 50.45], [-4.35, 0.5, 50.45], [-6.33, 4.59, 49.5], [-3.57, 1.73, 49.47], [-2.27, 0.93, 48.53], [-4.87, 2.52, 48.51], [-4.86, 5.3, 47.34], [-2.29, 3.88, 47.34], [-6.33, 1.72, 46.39], [-3.57, 4.59, 46.34], [-4.29, 3.28, 45.37], [-2.86, 0.16, 45.37], [-5.62, 0.16, 44.26], [-1.52, 3.28, 44.26], [-3.57, 1.72, 43.24], [-6.33, 4.59, 43.29], [-5.06, 3.91, 42.26], [-2.09, 5.27, 42.27], [-2.09, 2.4, 41.09], [-5.06, 1.04, 41.09], [-3.57, 4.59, 40.12], [-6.33, 1.72, 40.07], [-1.53, 0.42, 39.09], [-5.62, 3.03, 39.1], [-2.86, 3.03, 37.99], [-4.28, 0.41, 37.99], [-6.34, 4.59, 37.0], [-3.57, 1.72, 37.02], [-2.29, 1.01, 36.01], [-4.84, 2.45, 36.01], [-4.86, 5.39, 34.91], [-2.24, 3.82, 34.85], [-6.32, 1.74, 33.86], [-3.57, 4.61, 33.95], [-4.34, 3.38, 32.96], [-2.87, 0.13, 32.95], [-13.84, 2.96, 50.45], [-15.38, 0.5, 50.45], [-0.81, 4.59, 49.5], [-14.61, 1.73, 49.47], [-13.3, 0.93, 48.53], [-15.9, 2.52, 48.51], [-15.89, 5.3, 47.34], [-13.32, 3.88, 47.34], [-0.82, 1.72, 46.39], [-14.61, 4.59, 46.34], [-15.32, 3.28, 45.37], [-13.89, 0.16, 45.37], [-0.1, 0.16, 44.26], [-12.56, 3.28, 44.26], [-14.61, 1.72, 43.24], [-0.81, 4.59, 43.29], [-16.09, 3.91, 42.26], [-13.12, 5.27, 42.27], [-13.13, 2.4, 41.09], [-16.1, 1.04, 41.09], [-14.61, 4.59, 40.12], [-0.82, 1.72, 40.07], [-12.56, 0.42, 39.09], [-0.1, 3.03, 39.1], [-13.89, 3.03, 37.99], [-15.32, 0.41, 37.99], [-0.81, 4.59, 36.99], [-14.6, 1.72, 37.01], [-13.33, 1.0, 36.01], [-15.88, 2.44, 36.01], [-15.88, 5.39, 34.88], [-13.29, 3.77, 34.9], [-0.81, 1.72, 33.85], [-14.58, 4.58, 33.96], [-15.34, 3.35, 32.96], [-13.8, 0.05, 32.95]], "largest_force_eV_per_A": 0.03}, "run_times": ["structure search with the learned potential PET-MAD and D3 (228 atoms): 446 s on 16 vCPUs (AMD EPYC).", "r²SCAN+rVV10 potentials and edges of a bulk crystal in our DFT code, 2 runs (6 to 12 atoms): 5 to 6 s each on 16 vCPUs (AMD EPYC).", "HSE06 band edges of a bulk crystal in our DFT code, 2 runs (6 to 12 atoms): 9 s each on 16 vCPUs (AMD EPYC).", "r²SCAN+rVV10 relaxation of a slab in our DFT code, 3 runs (108 to 228 atoms): 205 to 1,546 s each on 16 vCPUs (AMD EPYC, Intel Xeon).", "r²SCAN+rVV10 single point of a slab in our DFT code, 3 runs (108 to 228 atoms): 106 to 508 s each on 16 vCPUs (AMD EPYC, Intel Xeon)."]}